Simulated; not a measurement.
{"material": "C2/c Bi₂Se₃O₁₀(110) on Fm-3m RbCl(100)", "family": "junctions of semiconductors and insulators", "design": {"substrate": "RbCl", "film": "Bi2Se3O10", "fit": 1}, "method": "One abrupt interface between two stoichiometric slabs in vacuum, at 0 K, with the film strained to the substrate. Indices are on the axes of each space group's standard setting. Each crystal was relaxed beforehand in r²SCAN+rVV10 in VASP. The learned potential PET-MAD ranked its faces and endings, and with D3 chose the arrangement, and but for magnetic metals and some other magnets set the film's thinning and inner displacements and each slab's far face, which DFT holds as they are. r²SCAN+rVV10 in our DFT code (PAW, 480 eV, dipole correction) relaxed up to 6 Å on each side of the interface, and the same atoms of each slab alone, for up to three pairs of endings. The values are those of the pair with the highest work of separation less the cost of its two cuts, which is the potential's less what the bare slabs gain in DFT. Band edges are those of the unstrained bulk crystals in HSE06, plus any spin–orbit shift, lined up by the atoms' potentials in each slab's middle, and followed to the interface along any field there. The spin–orbit shifts of Bi₂Se₃O₁₀ are HSE06's own, on that build. They're how far the whole zone's edges move, against the mean potential, when the coupling is turned on. The spin–orbit shifts of RbCl are from r²SCAN in VASP.", "check_against_measurements": {"summary": "The valence offsets were compared with published measurements on 103 pairs, whatever face was measured, and the conduction offsets on 40, many of them derived from measured gaps. They were 0.91 and 0.93 eV off (root mean square). Half of the valence offsets were within 0.38 eV, but 19 missed by over 1 eV, and the worst by 3.9 eV. Sorted afterwards, those with a face that is said to be made neutral by a partly filled plane, or with a warning of a field, did no better than predicting no change, and those with a gap of over 6 eV were about 1.2 eV off. The work and the dipole are unchecked. About a fifth of the library was added after this comparison: most of its magnets, ordered alloys and semimetals, every crystal of over 24 atoms, and those with Pr, Nd or a noble gas.", "properties": {"valence offset": {"bar": "missed, with a mean error in a change of 0.92 eV, against a bar of 0.35 and 1.76 for predicting no change", "least_change_taken_as_resolved": "0.95 eV"}, "conduction offset": {"bar": "missed, with a mean error in a change of 0.70 eV, against a bar of 0.35 and 1.42 for predicting no change", "least_change_taken_as_resolved": "0.95 eV"}}}, "known_limit": "Our DFT code often warns that a k-mesh, which is shifted off Γ, lacks the crystal's symmetry. For 107 bulk crystals with that warning, the HSE06 gaps were within 0.1 eV of VASP's. Its effect on the slabs is untested.", "warnings": ["Only those faces of Bi₂Se₃O₁₀ that have small cells were tried, so it may have one of lower energy.", "Nothing tests how far the two crystals would react in time, or whether this interface could be grown. Other faces, endings or oxygen contents can give very different values."], "caution": "Some of these results are doubtful; see the notes after them.", "substrate": {"formula": "RbCl", "space_group": "Fm-3m", "lattice_lengths_A": [6.553, 6.553, 6.553], "face": "(100)", "cells_in_the_ending": 1, "outer_planes_before_relaxing": "RbCl, RbCl at 3.3 Å", "on_the_relaxed_bare_face": "each element's outermost atom lies at a depth of 0.0 Å for Cl and 0.0 Å for Rb", "hse06_gap_eV": 6.29, "r2scan_rvv10_gap_without_spin_orbit_coupling_eV": 5.52, "spin_orbit_coupling_included": true, "bare_ionisation_energy_eV": 6.94, "bare_electron_affinity_eV": 0.65}, "film": {"formula": "Bi2Se3O10", "space_group": "C2/c", "lattice_lengths_A": [15.754, 7.417, 8.029], "face": "(110)", "cells_in_the_ending": 1, "outer_planes_before_relaxing": "O, O at 0.3 Å, Se at 0.6 Å, O at 1.0 Å (the cut goes through a plane of O₂, and leaves it partly filled, with O)", "on_the_relaxed_bare_face": "each element's outermost atom lies at a depth of 0.0 Å for O, 0.4 Å for Se and 1.9 Å for Bi", "note": "The lattice lengths are the unstrained crystal's, and the bare levels the strained film's.", "hse06_gap_eV": 4.45, "r2scan_rvv10_gap_without_spin_orbit_coupling_eV": 3.95, "spin_orbit_coupling_included": true, "bare_ionisation_energy_eV": 8.0, "bare_electron_affinity_eV": 3.55}, "fit": "3 cells of Bi₂Se₃O₁₀(110) on 9 of RbCl(100), with [1-1-2] along [011], in 193.3 Å² and 378 atoms; the film is strained by +3.5% and −4.9% in the plane and +0.9% along its normal", "values": {"valence_offset_eV": -0.36, "conduction_offset_eV": -2.2, "work_of_separation_J_per_m2": 0.25, "shortest_distance_across_A": 2.7, "interface_dipole_eV": 0.71, "alignment": "staggered (type II), with the lower conduction edge in Bi₂Se₃O₁₀ and the higher valence edge in RbCl"}, "standard_errors": {}, "definitions": {"valence_offset_eV": "The film's valence edge less the substrate's.", "conduction_offset_eV": "The film's conduction edge less the substrate's.", "work_of_separation_J_per_m2": "The energy to part the interface into two relaxed slabs, with the film still strained.", "shortest_distance_across_A": "The shortest distance between an atom of the substrate and one of the film.", "interface_dipole_eV": "How far joining raises the film's levels against the substrate's, from where a common vacuum level puts them."}, "search": ["the learned potential PET-MAD, with D3's dispersion, relaxed 32 placings, and has a work of separation of 0.31 J/m² for this one", "RbCl ends, before relaxing and in one cell of its face, in RbCl, RbCl at 3.3 Å", "Bi₂Se₃O₁₀ ends, before relaxing and in one cell of its face, in O, O at 0.3 Å, Se at 0.6 Å, O at 1.0 Å (the cut goes through a plane of O₂, and leaves it partly filled, with O)"], "other_endings": [], "bonding": "shortest distance across 2.70 Å (Bi–Cl, the film's atom first); contacts within 1.17 times their covalent radii and 0.7 Å of both atoms' shortest: Bi–Cl 0.5 per nm² at 2.70 Å, O–Rb 4.1 per nm² at 2.72–3.29 Å, Se–Rb 1.0 per nm² at 3.67–3.78 Å", "structure": {"cell_A": [[-13.902, 0.0, 0.0], [-4.634, -13.902, 0.0], [0.0, 0.0, 51.84]], "symbols": "Rb Cl Rb Cl Rb Cl Rb Cl Rb Cl Rb Cl Rb Cl Rb Cl Rb Cl Rb Cl Rb Cl Rb Cl Rb Cl Rb Cl Rb Cl Rb Cl Rb Cl Rb Cl Rb Cl Rb Cl Rb Cl Rb Cl Rb Cl Rb Cl Rb Cl Rb Cl Rb Cl Rb Cl Rb Cl Rb Cl Rb Cl Rb Cl Rb Cl Rb Cl Rb Cl Rb Cl Rb Cl Rb Cl Rb Cl Rb Cl Rb Cl Rb Cl Rb Cl Rb Cl Rb Cl Rb Cl Rb Cl Rb Cl Rb Cl Rb Cl Rb Cl Rb Cl Rb Cl Rb Cl O O Se O Bi Se O O O O Se O O O Bi Bi O O O Se O O O O Se Bi O Se O O O O Se O Bi Se O O O O Se O O O Bi Bi O O O Se O O O O Se Bi O Se O O O O Se O Bi Se O O O O Se O O O Bi Bi O O O Se O O O O Se Bi O Se O O O O Se O Bi Se O O O O Se O O O Bi Bi O O O Se O O O O Se Bi O Se O O O O Se O Bi Se O O O O Se O O O Bi Bi O O O Se O O O O Se Bi O Se O O O O Se O Bi Se O O O O Se O O O Bi Bi O O O Se O O O O Se Bi O Se O O O O Se O Bi Se O O O O Se O O O Bi Bi O O O Se O O O O Se Bi O Se O O O O Se O Bi Se O O O O Se O O O Bi Bi O O O Se O O O O Se Bi O Se O O O O Se O Bi Se O O O O Se O O O Bi Bi O O O Se O O O O Se Bi O Se O O", "substrate_atoms": 108, "positions_from_the_learned_potential_A": [[-11.59, -6.95, 6.56], [-13.91, -9.26, 6.56], [-13.89, -9.26, 9.82], [-11.58, -6.94, 9.81], [-11.58, -6.95, 13.1], [-13.9, -9.27, 13.1], [-13.9, -9.27, 16.38], [-11.58, -6.95, 16.38], [-11.57, -6.91, 19.65], [-13.86, -9.24, 19.74], [-14.05, -9.48, 23.24], [-11.48, -6.85, 24.32], [-11.59, -2.31, 6.56], [-13.91, -4.63, 6.56], [-13.89, -4.63, 9.82], [-11.58, -2.31, 9.81], [-11.58, -2.32, 13.1], [-13.9, -4.63, 13.1], [-13.9, -4.63, 16.38], [-11.58, -2.32, 16.38], [-11.55, -2.35, 19.71], [-13.9, -4.66, 19.68], [-14.0, -4.56, 23.06], [-11.52, -2.4, 22.93], [-6.95, -6.95, 6.56], [-9.27, -9.26, 6.56], [-9.26, -9.26, 9.82], [-6.95, -6.94, 9.81], [-6.95, -6.95, 13.1], [-9.27, -9.27, 13.1], [-9.27, -9.27, 16.38], [-6.95, -6.95, 16.38], [-6.96, -6.94, 19.67], [-9.32, -9.22, 19.67], [-9.36, -9.19, 23.02], [-6.83, -7.0, 22.86], [-6.95, -2.31, 6.56], [-9.27, -4.63, 6.56], [-9.26, -4.63, 9.82], [-6.95, -2.31, 9.81], [-6.95, -2.32, 13.1], [-9.27, -4.63, 13.1], [-9.27, -4.63, 16.38], [-6.95, -2.32, 16.38], [-6.98, -2.31, 19.86], [-9.27, -4.66, 19.58], [-8.97, -4.4, 24.54], [-6.95, -2.22, 23.14], [-11.59, -11.58, 6.56], [-13.91, -13.9, 6.56], [-13.89, -13.89, 9.82], [-11.58, -11.58, 9.81], [-11.58, -11.58, 13.1], [-9.27, -0.0, 13.1], [-9.27, -0.0, 16.38], [-11.58, -11.58, 16.38], [-11.57, -11.62, 19.56], [-13.93, -13.89, 19.64], [-13.95, -13.84, 22.98], [-11.46, -11.8, 22.64], [-2.32, -6.95, 6.56], [-4.64, -9.26, 6.56], [-4.63, -9.26, 9.82], [-16.22, -6.94, 9.81], [-16.22, -6.95, 13.1], [-4.63, -9.27, 13.1], [-4.63, -9.27, 16.38], [-2.32, -6.95, 16.38], [-2.34, -6.99, 19.77], [-4.66, -9.28, 19.67], [-4.6, -9.37, 23.32], [-16.19, -6.96, 23.02], [-2.32, -2.31, 6.56], [-4.64, -4.63, 6.56], [-4.63, -4.63, 9.82], [-2.31, -2.31, 9.81], [-2.32, -2.32, 13.1], [-4.63, -4.63, 13.1], [-4.63, -4.63, 16.38], [-2.32, -2.32, 16.38], [-2.33, -2.3, 19.6], [-4.64, -4.64, 19.53], [-4.59, -4.54, 22.69], [-2.39, -2.26, 22.71], [-6.95, -11.58, 6.56], [-9.27, -13.9, 6.56], [-9.26, -13.89, 9.82], [-6.95, -11.58, 9.81], [-6.95, -11.58, 13.1], [-4.63, -0.0, 13.1], [-4.63, -0.0, 16.38], [-6.95, -11.58, 16.38], [-7.01, -11.58, 19.78], [-4.64, -0.01, 19.6], [-4.56, -0.04, 23.63], [-7.08, -11.49, 23.04], [-16.22, -11.58, 6.56], [-4.64, -13.9, 6.56], [-18.53, -13.89, 9.82], [-16.22, -11.58, 9.81], [-16.22, -11.58, 13.1], [0.0, 0.0, 13.1], [0.0, 0.0, 16.38], [-16.22, -11.58, 16.38], [-16.22, -11.56, 19.7], [-18.53, -13.89, 19.54], [-4.83, -13.85, 22.72], [-16.33, -11.64, 22.91], [-11.01, -0.09, 45.28], [-1.64, -2.68, 44.75], [-3.24, -3.07, 44.84], [-13.47, -1.35, 43.79], [-11.27, -1.19, 43.33], [-0.85, -0.17, 43.85], [-9.83, -3.47, 43.46], [-4.63, -12.7, 43.43], [-11.34, -5.77, 43.46], [-3.4, -3.44, 43.08], [-10.96, -4.36, 42.7], [-8.9, -0.81, 42.67], [-12.29, -3.38, 42.57], [-1.59, -0.72, 42.39], [-14.77, -2.85, 42.19], [-5.04, -2.73, 41.64], [-12.24, -0.36, 41.3], [-7.4, -2.56, 41.13], [-10.57, -4.91, 41.18], [-8.56, -1.39, 41.14], [-2.54, -2.62, 40.57], [-14.25, -4.71, 40.3], [-13.79, -2.17, 40.23], [-9.88, -2.14, 40.51], [-12.67, -1.03, 39.76], [-7.14, -13.69, 39.72], [-18.44, -13.68, 39.28], [-2.19, -3.03, 38.9], [-5.66, -1.57, 38.85], [-3.69, -3.73, 38.58], [-10.54, -3.94, 38.51], [-2.38, -1.47, 38.24], [-12.04, -4.65, 38.19], [-8.14, -3.27, 37.81], [-17.9, -12.55, 37.39], [-9.27, -2.02, 37.27], [-12.22, -1.03, 36.9], [-14.22, -5.56, 36.87], [-14.15, -2.96, 36.59], [-11.69, -5.02, 36.49], [-13.41, -1.64, 35.94], [-3.62, -2.81, 35.92], [-0.54, -0.37, 35.73], [-9.69, -2.67, 35.74], [-3.06, -0.24, 35.47], [-13.38, -4.81, 34.96], [-5.22, -11.64, 34.68], [-2.0, -4.67, 34.69], [-12.82, -2.23, 34.5], [-3.04, -3.39, 34.48], [-10.94, -4.66, 33.94], [-2.29, -2.08, 33.83], [-6.87, -13.39, 33.55], [-16.59, -13.28, 33.52], [-5.64, -12.3, 33.16], [-10.91, -1.75, 33.04], [-8.31, -1.77, 32.61], [-10.59, -5.03, 32.24], [-14.07, -3.57, 32.19], [-12.09, -5.73, 31.92], [-12.76, -1.3, 31.85], [-10.79, -3.46, 31.58], [-14.26, -2.01, 31.52], [-10.36, -0.63, 31.15], [-13.93, -5.28, 30.73], [-16.11, -13.27, 30.66], [-4.98, -12.12, 29.75], [-2.64, -2.87, 30.17], [-2.09, -0.32, 30.01], [-13.89, -2.45, 29.86], [-6.33, -12.86, 29.18], [-11.96, -4.82, 29.3], [-9.01, -2.47, 29.3], [-11.91, -0.06, 29.14], [-11.4, -2.32, 28.88], [-1.61, -2.12, 28.32], [-15.05, -4.31, 28.01], [-4.13, -1.7, 27.92], [-6.08, -13.38, 27.62], [-11.68, -5.35, 27.75], [-13.05, -1.65, 27.42], [-11.27, -3.94, 26.99], [-10.25, -1.66, 27.07], [-12.92, -6.17, 27.1], [-1.83, -4.77, 26.52], [-17.51, -13.16, 27.09], [-2.85, -3.4, 26.29], [-12.75, -2.07, 25.63], [-14.14, -2.89, 25.34], [-13.11, -0.41, 25.21], [-9.47, -9.35, 45.28], [-14.0, -11.95, 44.75], [-15.59, -12.34, 44.84], [-11.93, -10.62, 43.79], [-9.73, -10.46, 43.33], [-13.21, -9.44, 43.85], [-8.28, -12.74, 43.46], [-12.35, -8.07, 43.43], [-5.16, -1.14, 43.46], [-15.76, -12.71, 43.08], [-9.41, -13.63, 42.7], [-7.36, -10.08, 42.67], [-10.74, -12.65, 42.57], [-13.94, -9.98, 42.39], [-13.23, -12.12, 42.19], [-17.4, -12.0, 41.64], [-10.7, -9.62, 41.3], [-5.86, -11.83, 41.13], [-4.39, -0.27, 41.18], [-7.01, -10.65, 41.14], [-14.89, -11.89, 40.57], [-8.07, -0.08, 40.3], [-12.24, -11.44, 40.23], [-8.33, -11.41, 40.51], [-11.12, -10.3, 39.76], [-14.86, -9.06, 39.72], [-12.26, -9.04, 39.28], [-14.55, -12.3, 38.9], [-4.12, -10.84, 38.85], [-16.05, -13.0, 38.58], [-8.99, -13.21, 38.51], [-14.74, -10.74, 38.24], [-5.86, -0.01, 38.19], [-6.59, -12.54, 37.81], [-11.72, -7.92, 37.39], [-7.73, -11.28, 37.27], [-10.68, -10.29, 36.9], [-8.04, -0.93, 36.87], [-12.61, -12.23, 36.59], [-5.51, -0.38, 36.49], [-11.86, -10.91, 35.94], [-15.98, -12.08, 35.92], [-12.9, -9.64, 35.73], [-8.14, -11.94, 35.74], [-15.42, -9.51, 35.47], [-7.2, -0.18, 34.96], [-12.95, -7.01, 34.68], [-9.73, -0.04, 34.69], [-11.28, -11.5, 34.5], [-15.4, -12.66, 34.48], [-4.76, -0.03, 33.94], [-14.65, -11.34, 33.83], [-14.59, -8.76, 33.55], [-10.41, -8.65, 33.52], [-13.36, -7.67, 33.16], [-9.36, -11.02, 33.04], [-6.76, -11.04, 32.61], [-4.41, -0.39, 32.24], [-12.52, -12.84, 32.19], [-5.92, -1.09, 31.92], [-11.22, -10.57, 31.85], [-9.24, -12.73, 31.58], [-12.72, -11.27, 31.52], [-8.82, -9.9, 31.15], [-7.74, -0.62, 30.72], [-9.99, -8.68, 30.6], [-12.93, -7.51, 29.9], [-14.97, -12.15, 30.18], [-14.66, -9.57, 29.9], [-12.36, -11.65, 29.84], [-14.14, -8.25, 29.08], [-5.88, -0.1, 29.2], [-7.52, -11.73, 29.33], [-10.25, -9.27, 28.99], [-9.92, -11.5, 28.65], [-13.98, -11.43, 28.25], [-13.29, -13.61, 28.04], [-16.49, -10.91, 27.81], [-13.68, -8.86, 27.6], [-5.47, -0.73, 27.72], [-11.57, -10.91, 27.22], [-9.75, -13.31, 26.83], [-8.66, -11.03, 26.88], [-6.57, -1.71, 27.02], [-9.41, -0.28, 26.61], [-11.4, -8.37, 26.58], [-15.33, -13.02, 26.61], [-11.64, -11.43, 25.48], [-13.22, -11.92, 25.47], [-11.77, -9.8, 24.91], [-3.29, -4.72, 45.28], [-7.82, -7.31, 44.75], [-9.41, -7.71, 44.84], [-5.75, -5.99, 43.79], [-3.55, -5.83, 43.33], [-7.03, -4.81, 43.85], [-16.0, -8.1, 43.46], [-6.17, -3.43, 43.43], [-3.61, -10.4, 43.46], [-9.58, -8.07, 43.08], [-3.24, -9.0, 42.7], [-15.08, -5.45, 42.67], [-4.56, -8.02, 42.57], [-7.77, -5.35, 42.39], [-7.05, -7.49, 42.19], [-11.22, -7.36, 41.64], [-4.52, -4.99, 41.3], [-13.58, -7.2, 41.13], [-16.75, -9.54, 41.18], [-14.74, -6.02, 41.14], [-8.72, -7.25, 40.57], [-6.52, -9.35, 40.3], [-6.06, -6.81, 40.23], [-16.06, -6.77, 40.51], [-4.94, -5.66, 39.76], [-8.68, -4.42, 39.72], [-6.08, -4.41, 39.28], [-8.37, -7.66, 38.9], [-11.84, -6.21, 38.85], [-9.87, -8.37, 38.58], [-16.72, -8.57, 38.51], [-8.56, -6.1, 38.24], [-4.32, -9.28, 38.19], [-14.32, -7.9, 37.81], [-5.54, -3.28, 37.39], [-15.45, -6.65, 37.27], [-4.5, -5.66, 36.9], [-6.49, -10.2, 36.87], [-6.43, -7.6, 36.59], [-3.96, -9.65, 36.49], [-5.68, -6.28, 35.94], [-9.8, -7.44, 35.92], [-6.72, -5.0, 35.73], [-15.87, -7.31, 35.74], [-9.24, -4.87, 35.47], [-5.66, -9.45, 34.96], [-6.77, -2.38, 34.68], [-8.18, -9.3, 34.69], [-5.1, -6.87, 34.5], [-9.22, -8.03, 34.48], [-3.22, -9.3, 33.94], [-8.47, -6.71, 33.83], [-8.41, -4.13, 33.55], [-4.23, -4.01, 33.52], [-7.18, -3.03, 33.16], [-3.18, -6.39, 33.04], [-14.48, -6.4, 32.61], [-16.77, -9.66, 32.24], [-6.34, -8.2, 32.19], [-4.37, -10.36, 31.92], [-5.04, -5.93, 31.85], [-3.06, -8.1, 31.58], [-6.54, -6.64, 31.52], [-2.64, -5.27, 31.15], [-6.26, -9.88, 30.75], [-3.77, -4.0, 30.69], [-6.53, -2.87, 29.92], [-8.89, -7.46, 30.31], [-8.31, -4.93, 30.13], [-6.2, -7.1, 29.87], [-7.83, -3.62, 29.28], [-4.5, -9.35, 28.98], [-15.31, -7.09, 28.93], [-4.27, -4.69, 29.19], [-3.79, -6.98, 28.76], [-7.89, -6.76, 28.34], [-7.44, -8.93, 27.96], [-10.36, -6.36, 27.71], [-7.5, -4.22, 27.76], [-3.85, -9.88, 27.53], [-5.59, -6.43, 27.42], [-3.34, -8.45, 26.88], [-3.17, -5.75, 26.97], [-4.91, -10.69, 26.59], [-7.91, -9.6, 26.45], [-4.97, -3.92, 27.12], [-9.28, -8.67, 26.0], [-5.94, -6.62, 25.64], [-7.58, -6.58, 25.88], [-5.56, -5.02, 25.21]], "relaxed_positions_A": [[-11.59, -6.95, 6.56], [-13.91, -9.26, 6.56], [-13.89, -9.26, 9.82], [-11.58, -6.94, 9.81], [-11.58, -6.95, 13.1], [-13.9, -9.27, 13.1], [-13.9, -9.27, 16.38], [-11.58, -6.95, 16.38], [-11.58, -6.9, 19.59], [-13.85, -9.23, 19.82], [-14.04, -9.45, 23.17], [-11.48, -6.83, 24.37], [-11.59, -2.31, 6.56], [-13.91, -4.63, 6.56], [-13.89, -4.63, 9.82], [-11.58, -2.31, 9.81], [-11.58, -2.32, 13.1], [-13.9, -4.63, 13.1], [-13.9, -4.63, 16.38], [-11.58, -2.32, 16.38], [-11.57, -2.34, 19.67], [-13.91, -4.67, 19.71], [-14.0, -4.6, 22.99], [-11.54, -2.45, 22.94], [-6.95, -6.95, 6.56], [-9.27, -9.26, 6.56], [-9.26, -9.26, 9.82], [-6.95, -6.94, 9.81], [-6.95, -6.95, 13.1], [-9.27, -9.27, 13.1], [-9.27, -9.27, 16.38], [-6.95, -6.95, 16.38], [-6.97, -6.93, 19.64], [-9.33, -9.22, 19.71], [-9.39, -9.15, 22.98], [-6.82, -6.97, 22.89], [-6.95, -2.31, 6.56], [-9.27, -4.63, 6.56], [-9.26, -4.63, 9.82], [-6.95, -2.31, 9.81], [-6.95, -2.32, 13.1], [-9.27, -4.63, 13.1], [-9.27, -4.63, 16.38], [-6.95, -2.32, 16.38], [-7.0, -2.32, 19.8], [-9.29, -4.66, 19.64], [-9.0, -4.38, 24.54], [-6.97, -2.23, 23.18], [-11.59, -11.58, 6.56], [-13.91, -13.9, 6.56], [-13.89, -13.89, 9.82], [-11.58, -11.58, 9.81], [-11.58, -11.58, 13.1], [-9.27, 0.0, 13.1], [-9.27, 0.0, 16.38], [-11.58, -11.58, 16.38], [-11.58, -11.62, 19.54], [-13.94, -13.89, 19.68], [-13.99, -13.85, 22.96], [-11.54, -11.76, 22.64], [-2.32, -6.95, 6.56], [-4.64, -9.26, 6.56], [-4.63, -9.26, 9.82], [-16.22, -6.94, 9.81], [-16.22, -6.95, 13.1], [-4.63, -9.27, 13.1], [-4.63, -9.27, 16.38], [-2.32, -6.95, 16.38], [-2.34, -6.97, 19.72], [-4.66, -9.28, 19.75], [-4.61, -9.33, 23.11], [-16.23, -6.94, 23.05], [-2.32, -2.31, 6.56], [-4.64, -4.63, 6.56], [-4.63, -4.63, 9.82], [-2.31, -2.31, 9.81], [-2.32, -2.32, 13.1], [-4.63, -4.63, 13.1], [-4.63, -4.63, 16.38], [-2.32, -2.32, 16.38], [-2.33, -2.3, 19.56], [-4.65, -4.64, 19.53], [-4.6, -4.5, 22.65], [-2.37, -2.28, 22.71], [-6.95, -11.58, 6.56], [-9.27, -13.9, 6.56], [-9.26, -13.89, 9.82], [-6.95, -11.58, 9.81], [-6.95, -11.58, 13.1], [-4.63, 0.0, 13.1], [-4.63, 0.0, 16.38], [-6.95, -11.58, 16.38], [-7.01, -11.56, 19.72], [-4.64, -0.01, 19.73], [-4.57, -0.02, 23.25], [-7.1, -11.42, 23.04], [-16.22, -11.58, 6.56], [-4.64, -13.9, 6.56], [-18.53, -13.89, 9.82], [-16.22, -11.58, 9.81], [-16.22, -11.58, 13.1], [0.0, 0.0, 13.1], [0.0, 0.0, 16.38], [-16.22, -11.58, 16.38], [-16.22, -11.55, 19.67], [-18.53, -13.88, 19.55], [-4.86, -13.81, 22.69], [-16.35, -11.65, 22.95], [-11.02, -0.08, 45.27], [-1.64, -2.68, 44.74], [-3.24, -3.07, 44.83], [-13.48, -1.35, 43.78], [-11.28, -1.19, 43.32], [-0.85, -0.17, 43.84], [-9.83, -3.47, 43.45], [-4.64, -12.7, 43.42], [-11.34, -5.77, 43.45], [-3.41, -3.44, 43.06], [-10.97, -4.36, 42.69], [-8.91, -0.81, 42.66], [-12.29, -3.38, 42.56], [-1.59, -0.71, 42.38], [-14.78, -2.85, 42.18], [-5.04, -2.73, 41.63], [-12.25, -0.35, 41.29], [-7.41, -2.56, 41.12], [-10.58, -4.9, 41.17], [-8.56, -1.38, 41.13], [-2.54, -2.62, 40.55], [-14.25, -4.71, 40.29], [-13.79, -2.17, 40.22], [-9.88, -2.14, 40.5], [-12.67, -1.03, 39.75], [-7.14, -13.69, 39.7], [-18.44, -13.67, 39.26], [-2.19, -3.03, 38.89], [-5.67, -1.57, 38.84], [-3.7, -3.73, 38.57], [-10.54, -3.94, 38.5], [-2.39, -1.47, 38.23], [-12.04, -4.64, 38.17], [-8.14, -3.27, 37.8], [-17.91, -12.55, 37.38], [-9.28, -2.01, 37.25], [-12.23, -1.02, 36.89], [-14.22, -5.56, 36.86], [-14.16, -2.96, 36.58], [-11.69, -5.02, 36.48], [-13.41, -1.64, 35.93], [-3.63, -2.81, 35.91], [-0.55, -0.37, 35.72], [-9.69, -2.67, 35.73], [-3.07, -0.24, 35.46], [-13.39, -4.81, 34.94], [-5.23, -11.64, 34.67], [-2.01, -4.67, 34.68], [-12.83, -2.23, 34.49], [-3.05, -3.39, 34.47], [-10.95, -4.66, 33.93], [-2.3, -2.07, 33.82], [-6.87, -13.39, 33.54], [-16.59, -13.28, 33.51], [-5.64, -12.3, 33.15], [-10.91, -1.75, 33.03], [-8.31, -1.77, 32.6], [-10.6, -5.02, 32.23], [-14.07, -3.57, 32.17], [-12.1, -5.73, 31.91], [-12.77, -1.3, 31.84], [-10.79, -3.46, 31.56], [-14.27, -2.0, 31.51], [-10.37, -0.63, 31.14], [-13.93, -5.27, 30.7], [-16.11, -13.25, 30.64], [-5.02, -12.11, 29.84], [-2.65, -2.86, 30.15], [-2.1, -0.32, 30.01], [-13.9, -2.45, 29.85], [-6.32, -12.86, 29.19], [-11.94, -4.81, 29.33], [-9.02, -2.48, 29.3], [-11.92, -0.05, 29.12], [-11.41, -2.31, 28.84], [-1.62, -2.11, 28.29], [-15.01, -4.31, 28.02], [-4.11, -1.69, 27.88], [-6.01, -13.39, 27.65], [-11.68, -5.36, 27.78], [-13.03, -1.62, 27.38], [-11.29, -3.95, 27.01], [-10.21, -1.69, 27.05], [-12.92, -6.19, 27.16], [-1.79, -4.78, 26.52], [-17.48, -13.2, 27.0], [-2.79, -3.4, 26.31], [-12.72, -2.11, 25.57], [-14.09, -2.95, 25.32], [-13.09, -0.47, 25.15], [-9.47, -9.35, 45.27], [-14.0, -11.95, 44.74], [-15.6, -12.34, 44.83], [-11.93, -10.62, 43.78], [-9.74, -10.46, 43.32], [-13.21, -9.44, 43.84], [-8.29, -12.74, 43.45], [-12.36, -8.06, 43.42], [-5.16, -1.13, 43.45], [-15.77, -12.71, 43.06], [-9.42, -13.63, 42.69], [-7.36, -10.08, 42.66], [-10.75, -12.65, 42.56], [-13.95, -9.98, 42.38], [-13.24, -12.12, 42.18], [-17.4, -12.0, 41.63], [-10.71, -9.62, 41.29], [-5.86, -11.83, 41.12], [-4.4, -0.27, 41.17], [-7.02, -10.65, 41.13], [-14.9, -11.88, 40.55], [-8.07, -0.08, 40.29], [-12.25, -11.44, 40.22], [-8.34, -11.4, 40.5], [-11.13, -10.29, 39.75], [-14.87, -9.06, 39.7], [-12.27, -9.04, 39.26], [-14.55, -12.3, 38.89], [-4.12, -10.84, 38.84], [-16.05, -13.0, 38.57], [-9.0, -13.21, 38.5], [-14.75, -10.74, 38.23], [-5.87, -0.01, 38.17], [-6.6, -12.54, 37.8], [-11.73, -7.91, 37.38], [-7.73, -11.28, 37.25], [-10.68, -10.29, 36.89], [-8.04, -0.93, 36.86], [-12.61, -12.23, 36.58], [-5.51, -0.38, 36.48], [-11.87, -10.91, 35.93], [-15.99, -12.07, 35.91], [-12.91, -9.63, 35.72], [-8.15, -11.94, 35.73], [-15.43, -9.5, 35.46], [-7.21, -0.18, 34.94], [-12.95, -7.01, 34.67], [-9.73, -0.03, 34.68], [-11.29, -11.5, 34.49], [-15.4, -12.66, 34.47], [-4.77, -0.03, 33.93], [-14.66, -11.34, 33.82], [-14.6, -8.76, 33.54], [-10.41, -8.64, 33.51], [-13.37, -7.66, 33.15], [-9.37, -11.02, 33.03], [-6.77, -11.03, 32.6], [-4.42, -0.39, 32.23], [-12.53, -12.83, 32.17], [-5.92, -1.09, 31.91], [-11.22, -10.57, 31.84], [-9.25, -12.73, 31.56], [-12.72, -11.27, 31.51], [-8.82, -9.9, 31.14], [-7.74, -0.62, 30.68], [-9.98, -8.66, 30.59], [-12.94, -7.49, 29.94], [-14.97, -12.14, 30.15], [-14.67, -9.57, 29.91], [-12.36, -11.65, 29.83], [-14.15, -8.25, 29.1], [-5.84, -0.14, 29.24], [-7.53, -11.74, 29.3], [-10.25, -9.27, 28.99], [-9.92, -11.5, 28.63], [-13.96, -11.43, 28.21], [-13.28, -13.61, 28.05], [-16.49, -10.93, 27.8], [-13.65, -8.86, 27.64], [-5.47, -0.75, 27.74], [-11.57, -10.92, 27.23], [-9.8, -13.3, 26.86], [-8.64, -11.04, 26.88], [-6.58, -1.73, 27.06], [-9.36, -0.3, 26.61], [-11.38, -8.37, 26.58], [-15.3, -13.07, 26.59], [-11.63, -11.43, 25.46], [-13.21, -11.93, 25.51], [-11.78, -9.79, 24.94], [-3.3, -4.72, 45.27], [-7.82, -7.31, 44.74], [-9.42, -7.71, 44.83], [-5.75, -5.99, 43.78], [-3.56, -5.83, 43.32], [-7.03, -4.81, 43.84], [-16.01, -8.1, 43.45], [-6.18, -3.43, 43.42], [-3.62, -10.4, 43.45], [-9.59, -8.07, 43.06], [-3.24, -9.0, 42.69], [-15.08, -5.44, 42.66], [-4.57, -8.01, 42.56], [-7.77, -5.35, 42.38], [-7.06, -7.49, 42.18], [-11.22, -7.36, 41.63], [-4.53, -4.99, 41.29], [-13.58, -7.19, 41.12], [-16.75, -9.54, 41.17], [-14.74, -6.02, 41.13], [-8.72, -7.25, 40.55], [-6.53, -9.35, 40.29], [-6.07, -6.8, 40.22], [-16.06, -6.77, 40.5], [-4.95, -5.66, 39.75], [-8.69, -4.42, 39.7], [-6.09, -4.41, 39.26], [-8.37, -7.66, 38.89], [-11.85, -6.21, 38.84], [-9.88, -8.37, 38.57], [-16.72, -8.57, 38.5], [-8.57, -6.1, 38.23], [-4.32, -9.28, 38.17], [-14.32, -7.9, 37.8], [-5.55, -3.28, 37.38], [-15.46, -6.65, 37.25], [-4.5, -5.66, 36.89], [-6.5, -10.19, 36.86], [-6.44, -7.59, 36.58], [-3.97, -9.65, 36.48], [-5.69, -6.28, 35.93], [-9.81, -7.44, 35.91], [-6.73, -5.0, 35.72], [-15.87, -7.31, 35.73], [-9.25, -4.87, 35.46], [-5.67, -9.44, 34.94], [-6.77, -2.37, 34.67], [-8.19, -9.3, 34.68], [-5.11, -6.87, 34.49], [-9.23, -8.02, 34.47], [-3.22, -9.29, 33.93], [-8.48, -6.71, 33.82], [-8.42, -4.12, 33.54], [-4.23, -4.01, 33.51], [-7.19, -3.03, 33.15], [-3.19, -6.38, 33.03], [-14.49, -6.4, 32.6], [-16.78, -9.66, 32.23], [-6.35, -8.2, 32.17], [-4.38, -10.36, 31.91], [-5.05, -5.93, 31.84], [-3.07, -8.1, 31.56], [-6.55, -6.64, 31.51], [-2.65, -5.26, 31.14], [-6.26, -9.88, 30.71], [-3.77, -3.99, 30.68], [-6.55, -2.84, 29.96], [-8.88, -7.45, 30.3], [-8.29, -4.93, 30.14], [-6.19, -7.11, 29.86], [-7.82, -3.62, 29.28], [-4.42, -9.38, 29.07], [-15.32, -7.09, 28.94], [-4.3, -4.69, 29.19], [-3.81, -7.0, 28.74], [-7.86, -6.76, 28.3], [-7.38, -8.93, 27.92], [-10.34, -6.34, 27.74], [-7.47, -4.22, 27.78], [-3.87, -9.92, 27.59], [-5.59, -6.41, 27.4], [-3.4, -8.47, 26.92], [-3.15, -5.75, 26.97], [-4.97, -10.72, 26.7], [-7.89, -9.61, 26.42], [-4.94, -3.96, 27.07], [-9.26, -8.66, 26.03], [-5.94, -6.64, 25.58], [-7.57, -6.57, 25.86], [-5.52, -5.05, 25.17]], "largest_force_eV_per_A": 0.072}, "notes_on_the_results": {"warnings": ["Bi₂Se₃O₁₀'s bare levels, and so the dipole, are those of its partly filled plane, and may be far from a real surface's. So may the line-up, where the crystals hardly bond.", "The joined cell has rearranged, moving an atom of Rb in RbCl by 1.6 Å and an atom of O in Bi₂Se₃O₁₀ by 1.6 Å, and another search could end elsewhere.", "The comparison with measurements had no search of the whole zone, and took every spin–orbit shift from r²SCAN, so it doesn't test how the edges of Bi₂Se₃O₁₀ are found here."]}, "run_times": ["structure search with the learned potential PET-MAD and D3 (378 atoms): 3,276 s on 16 vCPUs (AMD EPYC).", "r²SCAN+rVV10 potentials and edges of a bulk crystal in our DFT code, 2 runs (2 to 30 atoms): 4 to 12 s each on 16 vCPUs (AMD EPYC).", "HSE06 band edges of a bulk crystal in our DFT code (2 atoms): 5 s on 16 vCPUs (AMD EPYC).", "HSE06 band edges of a bulk crystal in our DFT code (30 atoms): 10 s on 60 vCPUs (AMD EPYC).", "r²SCAN+rVV10 relaxation of a slab in our DFT code (378 atoms): 1,729 s on 60 vCPUs (Intel Xeon).", "r²SCAN+rVV10 single point of a slab in our DFT code (378 atoms): 398 s on 60 vCPUs (Intel Xeon).", "r²SCAN+rVV10 relaxation of a slab in our DFT code, 2 runs (108 to 270 atoms): 89 to 1,193 s each on 16 vCPUs (Intel Xeon).", "r²SCAN+rVV10 single point of a slab in our DFT code, 2 runs (108 to 270 atoms): 101 to 290 s each on 16 vCPUs (Intel Xeon).", "HSE06 band edges of RbCl, at listed points and over the zone, in our DFT code (2 atoms): 8 s on 16 vCPUs (AMD EPYC).", "HSE06 band edges of Bi₂Se₃O₁₀, at listed points and over the zone, in our DFT code (30 atoms): 31 s on 16 vCPUs (Intel Xeon).", "HSE06 band edges of Bi₂Se₃O₁₀ over the zone, without and with spin–orbit coupling, each started from r²SCAN, in our DFT code (30 atoms): 659 s on 16 vCPUs (Intel Xeon)."]}